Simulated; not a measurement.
{"series": "Adsorption of ZnEt2 on AlN(0001)", "what_changes": "how the surface is ended", "about": "These values are gathered from the members' own records, and the series may have further members that aren't given here. A pair of members is compared in the methods that have both. The methods disagree on it if two put it in opposite orders, each by more than any stated margin, and it's otherwise too close to tell if one is within that margin. Signs are counted likewise. A percentage is null where the mean size is within the margin. Agreement between methods doesn't show that they're right.", "quantities": [{"quantity": "adsorption energy, in eV", "methods_and_checks": ["Plane-wave PAW DFT, with one adsorbate in a periodic slab's cell. A learned potential proposed the poses, r²SCAN+rVV10 relaxed the best, and the other functionals took its lowest structure, which they relaxed again on metals and left as it was elsewhere, so another form may be lower in them. Each value is for the lowest structure found in which the adsorbate stays whole, counted from the clean slab and the free adsorbate, and is negative for binding. A member that reacted in every start, or in effect in its lowest structure, is missing. Reactions weren't searched for and no barrier was calculated, so a member with no remark on a lower product may be only metastable too. Members can also differ in their cell, as each one's coverage shows, and unlike surfaces in their slab's thickness and in how fully they're ended."], "members": [{"member": "AlN(0001), with three F for every four top Al atoms", "note": "1.0 per nm²; Zn bonded to the surface's Al at 2.65 Å, with 7 Al–F bonds of the slab opened; the search also met a lower product of a reaction, at -3.19 eV in r²SCAN+rVV10; its class is unchecked against measurements", "r²SCAN+rVV10": -2.56, "rev-vdW-DF2": -1.8, "RPBE-D3": -2.0, "HSE06-D3": -2.65, "ωB97M-V": -2.3}, {"member": "AlN(0001), with NH₂ on three in four of the top Al atoms and NH₃ on the rest", "note": "1.0 per nm²; no bond to the surface; its class is unchecked against measurements", "r²SCAN+rVV10": -0.59, "rev-vdW-DF2": -0.47, "RPBE-D3": -0.64, "HSE06-D3": -0.62, "ωB97M-V": -0.63}, {"member": "AlN(0001), with OH on three in four of the top Al atoms and H₂O on the rest", "note": "1.0 per nm²; Zn bonded to the surface's O at 2.13 Å; counted from a metastable form of the clean slab; its class is unchecked against measurements", "r²SCAN+rVV10": -0.81, "rev-vdW-DF2": -0.45, "RPBE-D3": -0.54, "HSE06-D3": -0.79, "ωB97M-V": -0.72}], "agreement": {"margin": 0.05, "all methods": {"on_each_member's_sign": {"agree": 3, "disagree": 0}, "on_each_pair's_order": {"agree": 2, "disagree": 1}}, "rev-vdW-DF2 against r²SCAN+rVV10": {"on_each_member's_sign": {"agree": 3, "disagree": 0}, "on_each_pair's_order": {"agree": 2, "disagree": 0, "too_close_to_tell": 1}, "mean_difference": 0.413, "mean_absolute_difference_as_percent_of_the_mean_size": 31.3, "mean_absolute_difference_in_changes_between_members_as_percent_of_their_mean_size": 32.5}, "RPBE-D3 against r²SCAN+rVV10": {"on_each_member's_sign": {"agree": 3, "disagree": 0}, "on_each_pair's_order": {"agree": 2, "disagree": 1}, "mean_difference": 0.26, "mean_absolute_difference_as_percent_of_the_mean_size": 22.2, "mean_absolute_difference_in_changes_between_members_as_percent_of_their_mean_size": 31.0}, "HSE06-D3 against r²SCAN+rVV10": {"on_each_member's_sign": {"agree": 3, "disagree": 0}, "on_each_pair's_order": {"agree": 3, "disagree": 0}, "mean_difference": -0.0333, "mean_absolute_difference_as_percent_of_the_mean_size": 3.5, "mean_absolute_difference_in_changes_between_members_as_percent_of_their_mean_size": 5.6}, "ωB97M-V against r²SCAN+rVV10": {"on_each_member's_sign": {"agree": 3, "disagree": 0}, "on_each_pair's_order": {"agree": 3, "disagree": 0}, "mean_difference": 0.103, "mean_absolute_difference_as_percent_of_the_mean_size": 9.8, "mean_absolute_difference_in_changes_between_members_as_percent_of_their_mean_size": 15.2}}}]}